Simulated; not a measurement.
{"property": "how strain changes a point defect's energies", "host": "wurtzite GaN", "formula": "GaN", "defect": "Ge on a site of N", "symbol": "Ge_N", "method": "Plane-wave PAW DFT, in a supercell of 300 sites with one k-point at Γ, Gaussian smearing of 0.01 eV and no symmetry, at 0 K and without vibrations, dispersion or spin–orbit coupling. Each charge starts from its own lowest site, structure and spin, which a search of many sites, rebonded shapes and random moves had found in r²SCAN and HSE06, without strain. HSE06 relaxed the atoms to 0.005 eV/Å without strain, and to 0.01 at each strain of the series. DD-r²SCAN and r²SCAN each moved the atoms again, without strain. Each method has its own lattice and elastic constants, and its cutoff's middle is 510 eV in HSE06, 570 eV in DD-r²SCAN and 570 eV in r²SCAN. DD-r²SCAN is a dielectric-dependent global hybrid on r²SCAN, whose 18.4% of exact exchange is the inverse of r²SCAN's optical permittivity. G₀W₀ gives only the slope of the host's gap, on r²SCAN's orbitals and lattice and among 6×6×2 k-points, and warned that its gap or screening isn't converged. Each relaxed cell was searched for lower electronic states, with an open shell's net spin held. A strained one starts from the unstrained structure and magnetic order, so another form may come lower under strain. Dipoles come from the stress less the perfect supercell's, averaged over the defect's own symmetry. Charged formation energies have Kumagai and Oba's correction, with r²SCAN's static permittivity and its slope in the strain. Their dipoles take the band edge's own slope, in place of the program's estimated offset.", "known_error": "Against measurements, and as a share of their mean size, HSE06 missed the volumes of 12 dopants in Si, Ge, GaAs and diamond by 20% on average, the pressure shifts of 16 levels in Si, Ge, GaAs and InP by 19%, and the traceless dipoles of 6 defects in Si and diamond by 26%, with every clear sign right. Most of those levels' shifts are largely the band's own. No other host was checked, and so no oxide or nitride.", "definitions": "Strain and stress are positive in tension. The conventional cell's a lies along x and its b in the plane of x and y, and tensors are listed as xx, yy, zz, yz, xz and xy. The elastic dipole is minus the formation energy's slope in the strain, with the atoms' chemical potentials fixed. The relaxation volume is that energy's slope in the pressure, where 1 Å³ is 6.24 meV/GPa. It's the crystal's change of volume at a fixed number of sites. An atom's listed neighbours are only its nearest, and may leave out bonds that are over about a tenth longer. A charged defect's values depend on where its electrons go, and have the Fermi level tied to the valence band's top unless they name the conduction band. Where a strain splits either edge, dipoles and slopes take its mean, while the series takes the highest valence state and the lowest conduction one. Under biaxial strain the crystal is a film on the named plane with a free face, and under uniaxial stress a bar along the named direction with free sides, both by linear elasticity. Slopes are for the printed orientation under each equivalent plane or direction. The series takes at each sign the one that lowers the energy most, as if the defect could turn. Each charge is oriented and turned by itself, so the difference of two charges' printed slopes needn't be a level's. The values hold only for the printed form and its copies under the host's symmetry. Any form on an unlike site or along an unlike bond (basal instead of along c, or the reverse) wasn't strained, though it can lie close in energy and have slopes of the other sign.", "notes": ["By the search it can also take the charge +2 and +5, at which it wasn't strained.", "At a biaxial strain of +1% in HSE06, the charge 0 may have changed its form, as its energy is 16 meV higher than the stresses account for."], "host_crystal": {"space_group": "P6_3mc", "a_b_c_Å": {"HSE06": [3.185, 3.185, 5.178], "DD-r²SCAN": [3.171, 3.171, 5.157], "r²SCAN": [3.184, 3.184, 5.184]}, "volume_per_atom_Å3": {"HSE06": 11.37, "DD-r²SCAN": 11.23, "r²SCAN": 11.38}, "bulk_modulus_GPa": {"HSE06": 199, "DD-r²SCAN": 209, "r²SCAN": 196}, "elastic_constants_in_HSE06_GPa": {"C11": 368, "C12": 134, "C13": 96, "C33": 402, "C44": 101, "C66": 117}, "band_gap_eV": {"HSE06": 3.22, "DD-r²SCAN": 3.81, "r²SCAN": 2.37}, "gap_under_pressure_meV_per_GPa": {"HSE06": 38.6, "DD-r²SCAN": 37.6, "r²SCAN": 35.7, "G₀W₀": 46.2}, "dipole_to_add_per_unit_charge_for_the_conduction_band_in_HSE06_eV": [5.9, 5.9, 11.2, 0.0, 0.0, 0.0]}, "states": [{"charge": 1, "net_spin_μB": 2, "structure_in_HSE06": {"point_group_within_0.04_Å": "3m", "in_words": "One Ge has 4 Ga at 2.26 to 2.35 Å, and lies on a site of N, which in the perfect crystal has 4 neighbours at a mean 1.95 Å. The host's other largest moves are Ga by 0.40 Å, Ga by 0.37 Å, Ga by 0.37 Å and Ga by 0.37 Å. The largest moments, in μB, are 0.72 on Ge, 0.14 on Ga, 0.14 on Ga and 0.14 on Ga.", "nearest_atoms_Å": ["Ge 0.00 0.00 0.00", "Ga 0.00 0.00 -2.26", "Ga -1.88 1.08 0.90", "Ga 0.00 -2.17 0.90", "Ga 1.88 1.08 0.90"]}, "Bader_charges_and_volumes_in_HSE06": "Ge -0.50 e and 20.8 Å³; the perfect host's Ga +1.69 e and 9.1 Å³; the perfect host's N -1.69 e and 13.7 Å³", "elastic_dipole_eV": {"HSE06": [19.9, 19.9, 26.9, 0.0, 0.0, 0.0], "DD-r²SCAN": [20.5, 20.5, 27.6, 0.0, 0.0, 0.0], "r²SCAN": [19.8, 19.8, 26.4, 0.0, 0.0, 0.0]}, "relaxation_volume_Å3": {"HSE06": 17.9, "DD-r²SCAN": 17.6, "r²SCAN": 18.0}, "relaxation_volume_with_the_Fermi_level_at_the_conduction_band_Å3": {"HSE06": 24.1, "DD-r²SCAN": 23.6, "r²SCAN": 23.7}, "slopes_of_the_formation_energy": {"meV_per_%_of_biaxial_strain": {"(0 0 1)": {"HSE06": -270, "DD-r²SCAN": -276, "r²SCAN": -273}}, "meV_per_%_of_strain_under_uniaxial_stress": {"[1 0 0], [1 1 0], [0 1 0]": {"HSE06": -92, "DD-r²SCAN": -93, "r²SCAN": -92}}}}, {"charge": 0, "net_spin_μB": 1, "structure_in_HSE06": {"point_group_within_0.04_Å": "m", "in_words": "One Ge has 4 Ga at 2.24 to 2.33 Å, and lies on a site of N, which in the perfect crystal has 4 neighbours at a mean 1.95 Å. The host's other largest moves are Ga by 0.35 Å, Ga by 0.33 Å, Ga by 0.31 Å and Ga by 0.30 Å. The largest moments, in μB, are 0.35 on Ge and 0.15 on Ga.", "nearest_atoms_Å": ["Ge 0.00 0.00 0.00", "Ga 0.03 0.02 -2.24", "Ga -1.77 1.13 0.82", "Ga 0.09 -2.09 0.82", "Ga 1.88 1.09 0.84"]}, "Bader_charges_and_volumes_in_HSE06": "Ge -0.69 e and 20.7 Å³", "elastic_dipole_eV": {"HSE06": [19.3, 22.6, 26.3, -0.2, -0.4, -2.8], "DD-r²SCAN": [19.9, 23.3, 27.1, -0.2, -0.4, -2.9], "r²SCAN": [18.9, 22.2, 25.8, 0.2, 0.3, -2.9]}, "relaxation_volume_Å3": {"HSE06": 18.3, "DD-r²SCAN": 18.0, "r²SCAN": 18.2}, "slopes_of_the_formation_energy": {"meV_per_%_of_biaxial_strain": {"(0 0 1)": {"HSE06": -294, "DD-r²SCAN": -300, "r²SCAN": -290}}, "meV_per_%_of_strain_under_uniaxial_stress": {"[1 0 0], [1 1 0]": {"HSE06": -78, "DD-r²SCAN": -78, "r²SCAN": -76}, "[0 1 0]": {"HSE06": -143, "DD-r²SCAN": -146, "r²SCAN": -142}}}}, {"charge": -1, "net_spin_μB": 0, "structure_in_HSE06": {"point_group_within_0.1_Å": "3m", "in_words": "One Ge has 4 Ga at 2.22 to 2.23 Å, and lies on a site of N, which in the perfect crystal has 4 neighbours at a mean 1.95 Å.", "nearest_atoms_Å": ["Ge 0.00 0.00 0.00", "Ga -1.80 1.04 0.75", "Ga 0.00 0.00 -2.23", "Ga 0.00 -2.08 0.75", "Ga 1.80 1.04 0.75"]}, "Bader_charges_and_volumes_in_HSE06": "Ge -0.85 e and 20.4 Å³", "elastic_dipole_eV": {"HSE06": [23.1, 23.1, 26.9, 0.0, 0.0, 0.0], "DD-r²SCAN": [23.7, 23.7, 27.7, 0.0, 0.0, 0.0], "r²SCAN": [22.4, 22.4, 26.4, 0.0, 0.0, 0.0]}, "relaxation_volume_Å3": {"HSE06": 19.6, "DD-r²SCAN": 19.2, "r²SCAN": 19.3}, "relaxation_volume_with_the_Fermi_level_at_the_conduction_band_Å3": {"HSE06": 13.4, "DD-r²SCAN": 13.2, "r²SCAN": 13.6}, "slopes_of_the_formation_energy": {"meV_per_%_of_biaxial_strain": {"(0 0 1)": {"HSE06": -333, "DD-r²SCAN": -339, "r²SCAN": -323}}, "meV_per_%_of_strain_under_uniaxial_stress": {"[1 0 0], [1 1 0], [0 1 0]": {"HSE06": -113, "DD-r²SCAN": -114, "r²SCAN": -109}}}}], "levels": [{"transition": "(+1/0)", "above_the_valence_band_eV": {"HSE06": 1.38, "DD-r²SCAN": 1.59, "r²SCAN": 0.9}, "growth_of_its_distance_from_the_valence_band_meV_per_GPa": {"HSE06": 3, "DD-r²SCAN": 2, "r²SCAN": 1}, "growth_of_its_distance_from_the_conduction_band_meV_per_GPa": {"HSE06": 36, "DD-r²SCAN": 35, "r²SCAN": 34}}, {"transition": "(0/-1)", "above_the_valence_band_eV": {"HSE06": 1.9, "DD-r²SCAN": 2.14, "r²SCAN": 1.42}, "growth_of_its_distance_from_the_valence_band_meV_per_GPa": {"HSE06": 8, "DD-r²SCAN": 8, "r²SCAN": 7}, "growth_of_its_distance_from_the_conduction_band_meV_per_GPa": {"HSE06": 31, "DD-r²SCAN": 30, "r²SCAN": 29}}], "agreement_of_the_methods": "Each of the defect's volumes and slopes has 3 methods. Of the 15 that aren't close to zero, they agree on every sign, and their range is a median 3% of the largest size. They agree on the order of the charges' volumes.", "series_in_HSE06": {"hydrostatic_pressure": {"volume_change_%": [-1.5, 0.0, 1.5], "pressure_GPa": [3.09, 0.0, -2.88], "band_gap_eV": [3.341, 3.225, 3.11], "charge_+1": {"change_in_formation_energy_meV": [337, 0, -329], "the_same_at_the_conduction_band_meV": [453, 0, -444], "mean_distance_from_Ge_to_its_4_nearest_Ga_Å": [2.314, 2.325, 2.336]}, "charge_0": {"change_in_formation_energy_meV": [345, 0, -338], "mean_distance_from_Ge_to_its_4_nearest_Ga_Å": [2.258, 2.268, 2.278]}, "charge_-1": {"change_in_formation_energy_meV": [369, 0, -362], "mean_distance_from_Ge_to_its_4_nearest_Ga_Å": [2.209, 2.218, 2.227]}, "(+1/0)_above_the_valence_band_eV": [1.387, 1.379, 1.37], "(0/-1)_above_the_valence_band_eV": [1.926, 1.902, 1.877]}, "biaxial_strain_on_(0 0 1)": {"strain_%": [-2.0, -1.0, 0.0, 1.0, 2.0], "stress_GPa": [-9.77, -4.71, 0.0, 4.37, 8.4], "volume_change_per_unit_strain": 1.52, "band_gap_eV": [3.321, 3.282, 3.225, 3.094, 2.944], "rise_of_the_valence_top_beyond_its_mean_slope_meV": [15, 4, 0, 62, 137], "charge_+1": {"change_in_formation_energy_meV": [528, 267, 0, -213, -424], "the_same_at_the_conduction_band_meV": [624, 324, 0, -344, -705], "mean_distance_from_Ge_to_its_4_nearest_Ga_Å": [2.302, 2.313, 2.325, 2.338, 2.351]}, "charge_0": {"change_in_formation_energy_meV": [576, 291, 0, -332, -729], "mean_distance_from_Ge_to_its_4_nearest_Ga_Å": [2.247, 2.257, 2.268, 2.282, 2.293]}, "charge_-1": {"change_in_formation_energy_meV": [657, 331, 0, -393, -796], "mean_distance_from_Ge_to_its_4_nearest_Ga_Å": [2.2, 2.209, 2.218, 2.228, 2.238]}, "(+1/0)_above_the_valence_band_eV": [1.428, 1.403, 1.379, 1.26, 1.074], "(0/-1)_above_the_valence_band_eV": [1.982, 1.942, 1.902, 1.841, 1.835]}, "uniaxial_stress_along_[1 0 0]_unless_another_is_named": {"strain_%": [-1.0, 0.0, 1.0], "stress_GPa": [-3.15, 0.0, 3.02], "volume_change_per_unit_strain": 0.52, "band_gap_eV": [3.206, 3.225, 3.166], "rise_of_the_valence_top_beyond_its_mean_slope_meV": [39, 0, 36], "charge_+1": {"change_in_formation_energy_meV": [126, 0, -60], "the_same_at_the_conduction_band_meV": [107, 0, -119], "mean_distance_from_Ge_to_its_4_nearest_Ga_Å": [2.321, 2.325, 2.33]}, "charge_0": {"direction": ["[1 0 0]", null, "[0 1 0]"], "change_in_formation_energy_meV": [43, 0, -144], "mean_distance_from_Ge_to_its_4_nearest_Ga_Å": [2.263, 2.268, 2.272]}, "charge_-1": {"change_in_formation_energy_meV": [73, 0, -150], "mean_distance_from_Ge_to_its_4_nearest_Ga_Å": [2.215, 2.218, 2.222]}, "(+1/0)_above_the_valence_band_eV": [1.296, 1.379, 1.296], "(0/-1)_above_the_valence_band_eV": [1.932, 1.902, 1.895]}}, "run_times": ["HSE06 relaxation and search for lower states of the perfect supercell, in the DFT code (300 atoms): 44 s on one H100.", "HSE06 relaxation and search for lower states, in the DFT code, 4 runs (300 atoms): 44 to 61 s each on one H200.", "HSE06 relaxations and searches for lower states under strain of the perfect supercell, in the DFT code, 4 runs (300 atoms): 83 to 145 s each on one H200.", "HSE06 relaxations and searches for lower states under strain, in the DFT code, 3 runs (300 atoms): 309 to 403 s each on one H200.", "DD-r²SCAN relaxation and search for lower states of the perfect supercell, in the DFT code (300 atoms): 58 s on one H200.", "DD-r²SCAN relaxation and search for lower states, in the DFT code, 3 runs (300 atoms): 58 to 76 s each on one H200.", "r²SCAN relaxation and search for lower states of the perfect supercell, in the DFT code (300 atoms): 103 s on 32 vCPUs (AMD EPYC).", "r²SCAN relaxation and search for lower states, in the DFT code, 3 runs (300 atoms): 148 to 296 s each on 32 vCPUs (AMD EPYC)."]}